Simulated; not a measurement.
{"formula": "Fr2PdP", "space_group": "Amm2", "property": "magnetic ground state among collinear orders", "method": {"name": "r²SCAN+rVV10", "program": "dft", "known_error": "On metals with no moment on V to Ni or in an f shell in our tests, it told rightly whether a magnet has a net moment or is an antiferromagnet in 4 of 7, gave moments to 7 of 18 that have no magnetic order, and made weak magnets' moments several times too large."}, "notes": ["The moments are spins alone, and a site's is that within a sphere whose radius is about 0.4 of its atom's shortest bond.", "A label such as P1 counts that element's sites, in the structure's order.", "The values with spin–orbit coupling rest on a further run, with no atom moved and the spins started along c. All the others leave it out.", "Nearly all the compounds of Fr from which the hull is built are copies of like elements' compounds, so a missing competing phase is likelier than usual."], "caution": "Some of these results are doubtful; see the notes after them.", "structure": {"cell": {"a": 6.876, "b": 11.159, "c": 7.426}, "sites": [["Fr", "4d", 0, 0.1691, 0], ["Fr", "4e", 0.5, 0.1743, 0.3165], ["Pd", "4c", 0.2909, 0, 0.6596], ["P", "2a", 0, 0, 0.5142], ["P", "2b", 0.5, 0, 0.9019]], "relaxed_in": "r²SCAN+rVV10", "starting_structure": "a guess, made by putting other elements into another crystal's structure, with its cell estimated from like compounds, by learned potentials and a fit to DFT's volumes"}, "values": {"magnetic_order": "antiferromagnetic", "kind_of_order_is_decided_in_this_method": true, "net_moment_μB_per_formula_unit": 0.0, "site_moments_μB": {"Pd": [0.15, -0.15], "P1": [0.12, -0.12], "P2": [0.1, -0.1]}, "with_spin_orbit": {"sizes_of_spin_moments_μB": {"Pd": 0.15}}, "without_it_on_the_same_k_points": {"sizes_of_spin_moments_μB": {"Pd": 0.15}}, "list_of_orders": [{"order": "the ground state's order (spins opposed in half of the Pd–Pd pairs at 6.69 Å)", "energy_meV_per_magnetic_atom": -17.8}, {"order": "spins opposed in all of the Pd–Pd pairs at 6.69 Å", "energy_meV_per_magnetic_atom": -16.0}, {"order": "no moments", "energy_meV_per_magnetic_atom": 0}]}, "ground_state": {"method": "r²SCAN+rVV10", "program": "dft", "energy_above_hull_meV_per_atom": 13}, "notes_on_the_results": {"notes": ["By their coarse meshes of k-points, the list's energies can be several meV off.", "Spins are parallel out to 4.00 Å, and opposed in half of the Pd–Pd pairs at 6.70 Å and in none at 6.88 Å. The spins form alternating (011) layers, 6.2 Å apart. DFT often gives a metal weak moments that the real one lacks, so this one's may not be real.", "This is the lowest state found from 12 collinear starts. The list's distances and energies, per Pd, are from rougher runs with fewer k-points, on the structure relaxed from parallel spins. With the two compared states relaxed and with the full k-points, this state lies 18.6 meV per Pd below the state without moments."]}}